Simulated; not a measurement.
{"material": "Pnma Ba₅P₄(010) on Ima2 Ba₂In₂O₅(100)", "family": "junctions of semiconductors and insulators", "design": {"substrate": "Ba2In2O5", "film": "Ba5P4", "fit": 1}, "method": "Our DFT code. r²SCAN+rVV10 with PAW at 480 eV and a dipole correction, on two stoichiometric slabs that meet at one interface, in vacuum. A metal's slab is about 12 Å thick, and another's about 18 to 22 Å, or less in the densest crystals. The learned potential PET-MAD, with D3, thins the strained film, relaxes each slab's far face, and searches the placings of a few stored endings. It moves a magnetic metal, and some other magnets, only as a whole, and those thin as a usual metal does. For up to three pairs of endings, DFT then relaxes up to 6 Å on each side of the interface, with the rest of the film rigid, and the same atoms of each slab alone. The values are those of the pair with the highest work of separation less the cost of its two cuts, which is the potential's less what the bare slabs gain in DFT. Band edges are the unstrained bulk crystals' in HSE06, plus spin–orbit shifts from r²SCAN in VASP where an element is as heavy as Cu (in a magnet, only with Se, Br, Te or I). They are lined up by the atoms' potentials in each slab's middle, and followed to the interface along any field there. Where a metal's carriers enter r²SCAN's own bands, they are read just behind the relaxed atoms. The crystals were relaxed once beforehand in VASP's r²SCAN+rVV10, and PET-MAD ranked their faces.", "check_against_measurements": {"summary": "The valence offsets were compared with published measurements on 103 pairs, whatever face was measured, and the conduction offsets on 40, many of them derived from measured gaps. They were 0.91 and 0.93 eV off (root mean square). Half of the valence offsets were within 0.38 eV, but 19 missed by over 1 eV, and the worst by 3.9 eV. Sorted afterwards, those with a face that is said to be made neutral by a partly filled plane, or with a warning of a field, did no better than predicting no change, and those with a gap of over 6 eV were about 1.2 eV off. The work and the dipole are unchecked. About a fifth of the library was added after this comparison: most of its magnets, ordered alloys and semimetals, every crystal of over 24 atoms, and those with Pr, Nd or a noble gas.", "properties": {"valence offset": {"bar": "missed, with a mean error in a change of 0.92 eV, against a bar of 0.35 and 1.76 for predicting no change", "least_change_taken_as_resolved": "0.95 eV"}, "conduction offset": {"bar": "missed, with a mean error in a change of 0.70 eV, against a bar of 0.35 and 1.42 for predicting no change", "least_change_taken_as_resolved": "0.95 eV"}}}, "known_limit": "Our DFT code often warns that a k-mesh, which is shifted off Γ, lacks the crystal's symmetry. For 107 bulk crystals with that warning, the HSE06 gaps were within 0.1 eV of VASP's. Its effect on the slabs is untested.", "no_result": "The band edges of bulk Ba₅P₄ couldn't be calculated, so no DFT was run on the interface. The electrons did not reach self-consistency.", "run_times": ["r²SCAN+rVV10 potentials and edges of a bulk crystal in our DFT code, 2 runs (18 to 36 atoms): 17 to 35 s each on 16 vCPUs (AMD EPYC, Intel Xeon).", "HSE06 band edges of a bulk crystal in our DFT code, 2 runs (18 to 36 atoms): 14 to 22 s each on 60 vCPUs (AMD EPYC).", "structure search with the learned potential PET-MAD and D3 (162 atoms): 436 s on 16 vCPUs (AMD EPYC)."]}